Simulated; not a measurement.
{"series": "Thermal ALD on NiAl(100) from Ni(dmap)2", "what_changes": "the co-reactant", "about": "These values are gathered from the members' own records, and the series may have further members that aren't given here. A pair of members is compared in the methods that have both. The methods disagree on it if two put it in opposite orders, each by more than any stated margin, and it's otherwise too close to tell if one is within that margin. Signs are counted likewise. A percentage is null where the mean size is within the margin. Agreement between methods doesn't show that they're right.", "quantities": [{"quantity": "the lowest temperature at which the film grows, limited or not, in K", "methods_and_checks": ["Our own mean-field simulations of thermal ALD on one face of the film, every 25 °C from 50 to 650 °C, with rate constants from plane-wave DFT: rev-vdW-DF2's structures and vibrations, and each functional's single points. Doses are 10 Pa of the precursor for 2 s and 100 Pa of each co-reactant for 10 s. optB88-vdW is close kin to rev-vdW-DF2, and RPBE has no dispersion, which can give a molecule a false barrier to landing. The model has only the film's own surface and buries free carbon only where a quantity says so, so it can miss the decomposition that ends a real window. It assumes that by-products never return, so that an uphill cycle can run, that a dose of Si or B limits itself, and that just one layer of a compound film can react in a cycle, and mixes freely. It also assumes that H and a co-reactant's own species don't crowd the precursor's, though in DFT's layers they do. Many windows rest on that, so a note gives rev-vdW-DF2's value with shared crowding where it differs. Each cycle has its own list of steps, whose choice can change a carbon-bearing precursor's growth hundreds of times, and decide whether there is any. A full layer can jam, since a step's products need their whole size in it, which can give a false lack of growth. Growth can be very sensitive to those sizes: making one residue 7% smaller cut one cycle's a hundredfold, and giving fragments that differ only in H their own sizes, in place of one, moved some onsets by over 200 K, in several functionals alike. Growth counts as the film's where it's near its composition, the precursor doesn't go on depositing with its residues, and no one foreign solid stays favoured, with over one atom a nm² of its foreign elements on the face, through all the doses (in unlimited growth, the precursor's) of the last cycle, or of most of the last ones where they swing. One usually is after some dose, so a real film may be impure. Growth doesn't count as self-limited where a longer dose of the precursor, or of a co-reactant with Al or Zn, was found to raise the deposit steeply, to several layers. All four functionals put every checked deposition from a halide, a carbonyl or RuO4 too far uphill, by about half of its enthalpy's mean size, so a lack of growth, or etching, may be false even where they agree. This model missed our pass mark against published processes (70% of each outcome right, and temperatures within 50 K, better than guessing their median and 75% in order). So did an earlier version, whose cases guided its changes. It ran at its own doses, on flat faces, and is fitted to no case, but wasn't built blind to any. Growth counted, self-limited or not, at any temperature that the paper tried, unless one foreign solid stayed favoured. The figures are rev-vdW-DF2's. Its new cases are too few for a pass. Of 6 processes that grew the metal, it grew it in 3, but all of those are just old cases with one more dose. In 6 that grew an oxide or a nitride, it grew no metal, but nothing else either. For 7 precursors, its temperatures of decomposition were a mean 219 K from the published ones (42% of the absolute temperature; +162 K with its sign), or 120 K (23%; +40 K) if their carbon can become graphite, against 85 K for guessing their median. Many of the published ones are only upper bounds, and one is disputed. On the old cases, which are no test of the changes, it grew the metal in 19 of the 24 that did (RPBE in 4, and rev-vdW-DF2 in 2 if every adsorbate crowds every other), and wrongly in 3 of the 11 that didn't. It was off by 78 K (16%; +58 K) in 18 lowest reported temperatures of growth, against 47 K for guessing, and by 267 K (50%; +255 K) in 8 of decomposition, or 126 K (24%; +37 K) with graphite, against 86 K. Temperatures outside 50 to 650 °C count as those ends, and without graphite 9 of the 15 precursors didn't decompose below 650 °C. Most of the processes that grew the metal burn the ligands of Ru, Rh or Ir, and none confirms the model's growth from a chloride, or of a silicide or an aluminide. The model also missed our pass mark on published processes for Co, Cu, Ni, Pt, W and four nitrides, with no silicide or aluminide among them. They were listed beforehand, but the model was then changed after runs on closely related cycles, and a few weren't calculated. In rev-vdW-DF2 it grew the metal in 13 of 15 that did (7 if every adsorbate crowds every other, and 4 in RPBE), though two of those were only a Cu precursor's own decomposition. The count stayed at 13 until more of nitrogen's steps were added, which made it 14, but that came after these results had been seen, so the gain is no test. It grew the metal in just 2 of 12 more that had been set aside as poorer tests. It grew a conducting nitride in 2 of 10 that did, and only from 450 °C. Of 28 that gave an oxide, another nitride or nothing, it wrongly grew the conductor in 11 (4 with that crowding), and nothing in 14. With O₂ or O₃ as the only co-reactant, all 12 processes of Co, Cu, Ni and W really gave oxides, but it gave the metal in 7. It was off by a mean 122 K (23% of the absolute temperature; +89 K with its sign) in 11 lowest reported temperatures of growth, most of all on the nitrides, against 79 K for guessing their median. In 11 temperatures of decomposition, many only bounds and none on Cu or Ni, it was off by 264 K (51%; +264 K), or 135 K (26%; +84 K) with graphite, against 66 K. Those figures count as 650 °C the 2 that didn't grow below that, and the 7 that didn't decompose (1 with graphite)."], "members": [{"member": "Al(C2H5)3", "note": "None up to 923 K in rev-vdW-DF2, r²SCAN+rVV10, optB88-vdW and RPBE. The cycles already deposit from 848 K in rev-vdW-DF2 (solid C), 723 K in r²SCAN+rVV10 (solid Al2O3), 873 K in optB88-vdW (solid C) and 473 K in RPBE (solid C), and only the favouring of that solid keeps this from counting. How much of it would form wasn't calculated. Any metal from the precursor by itself grows at this compound face's rates, though it would soon cover the face, so such growth may be false. As the precursor lands, a ligand already lets go of much of its hold on the metal, so its binding includes that, and its first barriers aren't those of the whole molecule. Whether a search finds such a form is partly chance, and can make similar precursors' binding differ by over 2 eV. The precursor's carbon has no sink in the model's main runs, so any that stays shuts the face, and limits the growth by assumption. A lack of deposition by the precursor alone, or a window's upper end, is therefore no sign that it's stable. In the other limit, if its carbon can also become graphite with no barrier, which may be too easy, the precursor alone first goes on depositing at 50 °C in rev-vdW-DF2. Only bare C atoms and chains become graphite, so any other fragments can jam the face, and delay that by over 100 K. Near or below the simulated amounts of O*, DFT's layers rebuild the face or react, so their saturation is unsure, and a real face may go on reacting."}, {"member": "Al(CH3)2Cl and then H2", "note": "None up to 923 K in r²SCAN+rVV10 and RPBE. With shared crowding, none. The cycles already deposit from 773 K in r²SCAN+rVV10 (solid Al2O3) and 498 K in RPBE (solid C), and only the favouring of that solid keeps this from counting. How much of it would form wasn't calculated. Any metal from the precursor by itself grows at this compound face's rates, though it would soon cover the face, so such growth may be false. As the precursor lands, a ligand already lets go of much of its hold on the metal, so its binding includes that, and its first barriers aren't those of the whole molecule. Whether a search finds such a form is partly chance, and can make similar precursors' binding differ by over 2 eV. The precursor's carbon has no sink in the model's main runs, so any that stays shuts the face, and limits the growth by assumption. A lack of deposition by the precursor alone, or a window's upper end, is therefore no sign that it's stable. In the other limit, if its carbon can also become graphite with no barrier, which may be too easy, the precursor alone first goes on depositing at 50 °C in rev-vdW-DF2. Only bare C atoms and chains become graphite, so any other fragments can jam the face, and delay that by over 100 K. Near or below the simulated amounts of O*, DFT's layers rebuild the face or react, so their saturation is unsure, and a real face may go on reacting.", "rev-vdW-DF2": 873.0, "optB88-vdW": 873.0}, {"member": "Al(CH3)3", "note": "None up to 923 K in r²SCAN+rVV10 and RPBE. With shared crowding, none. The cycles already deposit from 773 K in r²SCAN+rVV10 (solid Al2O3), 898 K in optB88-vdW (solid C) and 523 K in RPBE (solid C), and only the favouring of that solid keeps this from counting. How much of it would form wasn't calculated. Any metal from the precursor by itself grows at this compound face's rates, though it would soon cover the face, so such growth may be false. As the precursor lands, a ligand already lets go of much of its hold on the metal, so its binding includes that, and its first barriers aren't those of the whole molecule. Whether a search finds such a form is partly chance, and can make similar precursors' binding differ by over 2 eV. The precursor's carbon has no sink in the model's main runs, so any that stays shuts the face, and limits the growth by assumption. A lack of deposition by the precursor alone, or a window's upper end, is therefore no sign that it's stable. In the other limit, if its carbon can also become graphite with no barrier, which may be too easy, the precursor alone first goes on depositing at 50 °C in rev-vdW-DF2. Only bare C atoms and chains become graphite, so any other fragments can jam the face, and delay that by over 100 K. At 400 °C in rev-vdW-DF2; 150 °C in r²SCAN+rVV10 the cycles don't settle, but swing, and their mean is given. Such swings need the model's uniform layer, and may not be real. Near or below the simulated amounts of O*, DFT's layers rebuild the face or react, so their saturation is unsure, and a real face may go on reacting.", "rev-vdW-DF2": 873.0, "optB88-vdW": 923.0}, {"member": "Al(CH3)3 and then H2", "note": "None up to 923 K in r²SCAN+rVV10 and RPBE. With shared crowding, none. The cycles already deposit from 423 K in r²SCAN+rVV10 (solid C), 498 K in optB88-vdW (solid C) and 498 K in RPBE (solid C), and only the favouring of that solid keeps this from counting. How much of it would form wasn't calculated. Any metal from the precursor by itself grows at this compound face's rates, though it would soon cover the face, so such growth may be false. As the precursor lands, a ligand already lets go of much of its hold on the metal, so its binding includes that, and its first barriers aren't those of the whole molecule. Whether a search finds such a form is partly chance, and can make similar precursors' binding differ by over 2 eV. The precursor's carbon has no sink in the model's main runs, so any that stays shuts the face, and limits the growth by assumption. A lack of deposition by the precursor alone, or a window's upper end, is therefore no sign that it's stable. In the other limit, if its carbon can also become graphite with no barrier, which may be too easy, the precursor alone first goes on depositing at 50 °C in rev-vdW-DF2. Only bare C atoms and chains become graphite, so any other fragments can jam the face, and delay that by over 100 K. At 200 °C in r²SCAN+rVV10 the cycles don't settle, but swing, and their mean is given. Such swings need the model's uniform layer, and may not be real. Near or below the simulated amounts of O*, DFT's layers rebuild the face or react, so their saturation is unsure, and a real face may go on reacting.", "rev-vdW-DF2": 873.0, "optB88-vdW": 923.0}, {"member": "Al(CH3CH(CH2)CH3)3", "note": "None up to 923 K in rev-vdW-DF2, r²SCAN+rVV10, optB88-vdW and RPBE. In rev-vdW-DF2 it may lie at a temperature above 673 K whose equations couldn't be integrated. The cycles already deposit from 323 K in rev-vdW-DF2 (solid Al2O3), 373 K in r²SCAN+rVV10 (solid C) and 323 K in optB88-vdW (solid Al2O3), and only the favouring of that solid keeps this from counting. How much of it would form wasn't calculated. Any metal from the precursor by itself grows at this compound face's rates, though it would soon cover the face, so such growth may be false. As the precursor lands, a ligand already lets go of much of its hold on the metal, so its binding includes that, and its first barriers aren't those of the whole molecule. Whether a search finds such a form is partly chance, and can make similar precursors' binding differ by over 2 eV. The precursor's carbon has no sink in the model's main runs, so any that stays shuts the face, and limits the growth by assumption. A lack of deposition by the precursor alone, or a window's upper end, is therefore no sign that it's stable. In the other limit, if its carbon can also become graphite with no barrier, which may be too easy, the precursor alone first goes on depositing at 50 °C in rev-vdW-DF2. Only bare C atoms and chains become graphite, so any other fragments can jam the face, and delay that by over 100 K. At 75 to 100 °C in r²SCAN+rVV10 the cycles don't settle, but swing, and their mean is given. Such swings need the model's uniform layer, and may not be real. In rev-vdW-DF2 at 150 to 325 and 375 °C a dose converts or removes nearly all of the main solid in the one layer within reach, so with a deeper reach it might go on. Near or below the simulated amounts of O*, DFT's layers rebuild the face or react, so their saturation is unsure, and a real face may go on reacting."}, {"member": "Al(N(CH3)2)3 and then H2", "note": "None up to 923 K in r²SCAN+rVV10. With shared crowding, none. The cycles already deposit from 873 K in r²SCAN+rVV10 (solid Al2O3), 898 K in optB88-vdW (solid Al2O3) and 348 K in RPBE (solid C), and only the favouring of that solid keeps this from counting. How much of it would form wasn't calculated. Any metal from the precursor by itself grows at this compound face's rates, though it would soon cover the face, so such growth may be false. As the precursor lands, a ligand already lets go of much of its hold on the metal, so its binding includes that, and its first barriers aren't those of the whole molecule. Whether a search finds such a form is partly chance, and can make similar precursors' binding differ by over 2 eV. The precursor's carbon has no sink in the model's main runs, so any that stays shuts the face, and limits the growth by assumption. A lack of deposition by the precursor alone, or a window's upper end, is therefore no sign that it's stable. In the other limit, if its carbon can also become graphite with no barrier, which may be too easy, the precursor alone first goes on depositing at 50 °C in rev-vdW-DF2. Only bare C atoms and chains become graphite, so any other fragments can jam the face, and delay that by over 100 K. Near or below the simulated amounts of O*, DFT's layers rebuild the face or react, so their saturation is unsure, and a real face may go on reacting.", "rev-vdW-DF2": 848.0, "optB88-vdW": 923.0, "RPBE": 723.0}, {"member": "AlCl3 and then H2", "note": "None up to 923 K in rev-vdW-DF2, r²SCAN+rVV10, optB88-vdW and RPBE. Any metal from the precursor by itself grows at this compound face's rates, though it would soon cover the face, so such growth may be false. As the precursor lands, a ligand already lets go of much of its hold on the metal, so its binding includes that, and its first barriers aren't those of the whole molecule. Whether a search finds such a form is partly chance, and can make similar precursors' binding differ by over 2 eV. The precursor's carbon has no sink in the model's main runs, so any that stays shuts the face, and limits the growth by assumption. A lack of deposition by the precursor alone, or a window's upper end, is therefore no sign that it's stable. In the other limit, if its carbon can also become graphite with no barrier, which may be too easy, the precursor alone first goes on depositing at 50 °C in rev-vdW-DF2. Only bare C atoms and chains become graphite, so any other fragments can jam the face, and delay that by over 100 K. Near or below the simulated amounts of O*, DFT's layers rebuild the face or react, so their saturation is unsure, and a real face may go on reacting."}, {"member": "AlH(CH3)2", "note": "None up to 923 K in rev-vdW-DF2, r²SCAN+rVV10, optB88-vdW and RPBE. With shared crowding, 648 K. The cycles already deposit from 398 K in r²SCAN+rVV10 (solid C) and 423 K in RPBE (solid C), and only the favouring of that solid keeps this from counting. How much of it would form wasn't calculated. Any metal from the precursor by itself grows at this compound face's rates, though it would soon cover the face, so such growth may be false. As the precursor lands, a ligand already lets go of much of its hold on the metal, so its binding includes that, and its first barriers aren't those of the whole molecule. Whether a search finds such a form is partly chance, and can make similar precursors' binding differ by over 2 eV. The precursor's carbon has no sink in the model's main runs, so any that stays shuts the face, and limits the growth by assumption. A lack of deposition by the precursor alone, or a window's upper end, is therefore no sign that it's stable. In the other limit, if its carbon can also become graphite with no barrier, which may be too easy, the precursor alone first goes on depositing at 50 °C in rev-vdW-DF2. Only bare C atoms and chains become graphite, so any other fragments can jam the face, and delay that by over 100 K. At 100 °C in r²SCAN+rVV10 the cycles don't settle, but swing, and their mean is given. Such swings need the model's uniform layer, and may not be real. In rev-vdW-DF2 at 50 and 225 to 250 °C a dose converts or removes nearly all of the main solid in the one layer within reach, so with a deeper reach it might go on. Near or below the simulated amounts of O*, DFT's layers rebuild the face or react, so their saturation is unsure, and a real face may go on reacting."}, {"member": "AlH3(N(CH3)3)", "note": "None up to 923 K in rev-vdW-DF2, r²SCAN+rVV10, optB88-vdW and RPBE. The cycles already deposit from 323 K in rev-vdW-DF2 (solid Al2O3) and 398 K in r²SCAN+rVV10 (solid C), and only the favouring of that solid keeps this from counting. How much of it would form wasn't calculated. Any metal from the precursor by itself grows at this compound face's rates, though it would soon cover the face, so such growth may be false. As the precursor lands, a ligand already lets go of much of its hold on the metal, so its binding includes that, and its first barriers aren't those of the whole molecule. Whether a search finds such a form is partly chance, and can make similar precursors' binding differ by over 2 eV. The precursor's carbon has no sink in the model's main runs, so any that stays shuts the face, and limits the growth by assumption. A lack of deposition by the precursor alone, or a window's upper end, is therefore no sign that it's stable. In the other limit, if its carbon can also become graphite with no barrier, which may be too easy, the precursor alone first goes on depositing at 50 °C in rev-vdW-DF2. Only bare C atoms and chains become graphite, so any other fragments can jam the face, and delay that by over 100 K. In rev-vdW-DF2 at 175 and 375 to 400 °C a dose converts or removes nearly all of the main solid in the one layer within reach, so with a deeper reach it might go on. Near or below the simulated amounts of O*, DFT's layers rebuild the face or react, so their saturation is unsure, and a real face may go on reacting."}, {"member": "AlI3 and then H2", "note": "None up to 923 K in rev-vdW-DF2, r²SCAN+rVV10, optB88-vdW and RPBE. Any metal from the precursor by itself grows at this compound face's rates, though it would soon cover the face, so such growth may be false. As the precursor lands, a ligand already lets go of much of its hold on the metal, so its binding includes that, and its first barriers aren't those of the whole molecule. Whether a search finds such a form is partly chance, and can make similar precursors' binding differ by over 2 eV. The precursor's carbon has no sink in the model's main runs, so any that stays shuts the face, and limits the growth by assumption. A lack of deposition by the precursor alone, or a window's upper end, is therefore no sign that it's stable. In the other limit, if its carbon can also become graphite with no barrier, which may be too easy, the precursor alone first goes on depositing at 50 °C in rev-vdW-DF2. Only bare C atoms and chains become graphite, so any other fragments can jam the face, and delay that by over 100 K. Near or below the simulated amounts of O*, DFT's layers rebuild the face or react, so their saturation is unsure, and a real face may go on reacting."}], "agreement": {"margin": 25.0, "all methods but RPBE": {"on_each_member's_sign": {"agree": 4, "disagree": 0}, "on_each_pair's_order": {"agree": 0, "disagree": 0, "too_close_to_tell": 6}}, "all methods": {"on_each_member's_sign": {"agree": 4, "disagree": 0}, "on_each_pair's_order": {"agree": 0, "disagree": 0, "too_close_to_tell": 6}}, "optB88-vdW against rev-vdW-DF2": {"on_each_member's_sign": {"agree": 4, "disagree": 0}, "on_each_pair's_order": {"agree": 0, "disagree": 0, "too_close_to_tell": 6}, "mean_difference": 43.8, "mean_absolute_difference_as_percent_of_the_mean_size": 5.0, "mean_absolute_difference_in_changes_between_members_as_percent_of_their_mean_size": null}}}, {"quantity": "the width of the film's window of self-limited growth up to 400 °C, in K (25 for each temperature in it)", "methods_and_checks": ["Our own mean-field simulations of thermal ALD on one face of the film, every 25 °C from 50 to 650 °C, with rate constants from plane-wave DFT: rev-vdW-DF2's structures and vibrations, and each functional's single points. Doses are 10 Pa of the precursor for 2 s and 100 Pa of each co-reactant for 10 s. optB88-vdW is close kin to rev-vdW-DF2, and RPBE has no dispersion, which can give a molecule a false barrier to landing. The model has only the film's own surface and buries free carbon only where a quantity says so, so it can miss the decomposition that ends a real window. It assumes that by-products never return, so that an uphill cycle can run, that a dose of Si or B limits itself, and that just one layer of a compound film can react in a cycle, and mixes freely. It also assumes that H and a co-reactant's own species don't crowd the precursor's, though in DFT's layers they do. Many windows rest on that, so a note gives rev-vdW-DF2's value with shared crowding where it differs. Each cycle has its own list of steps, whose choice can change a carbon-bearing precursor's growth hundreds of times, and decide whether there is any. A full layer can jam, since a step's products need their whole size in it, which can give a false lack of growth. Growth can be very sensitive to those sizes: making one residue 7% smaller cut one cycle's a hundredfold, and giving fragments that differ only in H their own sizes, in place of one, moved some onsets by over 200 K, in several functionals alike. Growth counts as the film's where it's near its composition, the precursor doesn't go on depositing with its residues, and no one foreign solid stays favoured, with over one atom a nm² of its foreign elements on the face, through all the doses (in unlimited growth, the precursor's) of the last cycle, or of most of the last ones where they swing. One usually is after some dose, so a real film may be impure. Growth doesn't count as self-limited where a longer dose of the precursor, or of a co-reactant with Al or Zn, was found to raise the deposit steeply, to several layers. All four functionals put every checked deposition from a halide, a carbonyl or RuO4 too far uphill, by about half of its enthalpy's mean size, so a lack of growth, or etching, may be false even where they agree. This model missed our pass mark against published processes (70% of each outcome right, and temperatures within 50 K, better than guessing their median and 75% in order). So did an earlier version, whose cases guided its changes. It ran at its own doses, on flat faces, and is fitted to no case, but wasn't built blind to any. Growth counted, self-limited or not, at any temperature that the paper tried, unless one foreign solid stayed favoured. The figures are rev-vdW-DF2's. Its new cases are too few for a pass. Of 6 processes that grew the metal, it grew it in 3, but all of those are just old cases with one more dose. In 6 that grew an oxide or a nitride, it grew no metal, but nothing else either. For 7 precursors, its temperatures of decomposition were a mean 219 K from the published ones (42% of the absolute temperature; +162 K with its sign), or 120 K (23%; +40 K) if their carbon can become graphite, against 85 K for guessing their median. Many of the published ones are only upper bounds, and one is disputed. On the old cases, which are no test of the changes, it grew the metal in 19 of the 24 that did (RPBE in 4, and rev-vdW-DF2 in 2 if every adsorbate crowds every other), and wrongly in 3 of the 11 that didn't. It was off by 78 K (16%; +58 K) in 18 lowest reported temperatures of growth, against 47 K for guessing, and by 267 K (50%; +255 K) in 8 of decomposition, or 126 K (24%; +37 K) with graphite, against 86 K. Temperatures outside 50 to 650 °C count as those ends, and without graphite 9 of the 15 precursors didn't decompose below 650 °C. Most of the processes that grew the metal burn the ligands of Ru, Rh or Ir, and none confirms the model's growth from a chloride, or of a silicide or an aluminide. The model also missed our pass mark on published processes for Co, Cu, Ni, Pt, W and four nitrides, with no silicide or aluminide among them. They were listed beforehand, but the model was then changed after runs on closely related cycles, and a few weren't calculated. In rev-vdW-DF2 it grew the metal in 13 of 15 that did (7 if every adsorbate crowds every other, and 4 in RPBE), though two of those were only a Cu precursor's own decomposition. The count stayed at 13 until more of nitrogen's steps were added, which made it 14, but that came after these results had been seen, so the gain is no test. It grew the metal in just 2 of 12 more that had been set aside as poorer tests. It grew a conducting nitride in 2 of 10 that did, and only from 450 °C. Of 28 that gave an oxide, another nitride or nothing, it wrongly grew the conductor in 11 (4 with that crowding), and nothing in 14. With O₂ or O₃ as the only co-reactant, all 12 processes of Co, Cu, Ni and W really gave oxides, but it gave the metal in 7. It was off by a mean 122 K (23% of the absolute temperature; +89 K with its sign) in 11 lowest reported temperatures of growth, most of all on the nitrides, against 79 K for guessing their median. In 11 temperatures of decomposition, many only bounds and none on Cu or Ni, it was off by 264 K (51%; +264 K), or 135 K (26%; +84 K) with graphite, against 66 K. Those figures count as 650 °C the 2 that didn't grow below that, and the 7 that didn't decompose (1 with graphite)."], "members": [{"member": "Al(C2H5)3", "note": "Any metal from the precursor by itself grows at this compound face's rates, though it would soon cover the face, so such growth may be false. As the precursor lands, a ligand already lets go of much of its hold on the metal, so its binding includes that, and its first barriers aren't those of the whole molecule. Whether a search finds such a form is partly chance, and can make similar precursors' binding differ by over 2 eV. The precursor's carbon has no sink in the model's main runs, so any that stays shuts the face, and limits the growth by assumption. A lack of deposition by the precursor alone, or a window's upper end, is therefore no sign that it's stable. In the other limit, if its carbon can also become graphite with no barrier, which may be too easy, the precursor alone first goes on depositing at 50 °C in rev-vdW-DF2. Only bare C atoms and chains become graphite, so any other fragments can jam the face, and delay that by over 100 K. Near or below the simulated amounts of O*, DFT's layers rebuild the face or react, so their saturation is unsure, and a real face may go on reacting.", "rev-vdW-DF2": 0.0, "r²SCAN+rVV10": 0.0, "optB88-vdW": 0.0, "RPBE": 0.0}, {"member": "Al(CH3)2Cl and then H2", "note": "Any metal from the precursor by itself grows at this compound face's rates, though it would soon cover the face, so such growth may be false. As the precursor lands, a ligand already lets go of much of its hold on the metal, so its binding includes that, and its first barriers aren't those of the whole molecule. Whether a search finds such a form is partly chance, and can make similar precursors' binding differ by over 2 eV. The precursor's carbon has no sink in the model's main runs, so any that stays shuts the face, and limits the growth by assumption. A lack of deposition by the precursor alone, or a window's upper end, is therefore no sign that it's stable. In the other limit, if its carbon can also become graphite with no barrier, which may be too easy, the precursor alone first goes on depositing at 50 °C in rev-vdW-DF2. Only bare C atoms and chains become graphite, so any other fragments can jam the face, and delay that by over 100 K. Near or below the simulated amounts of O*, DFT's layers rebuild the face or react, so their saturation is unsure, and a real face may go on reacting.", "rev-vdW-DF2": 0.0, "r²SCAN+rVV10": 0.0, "optB88-vdW": 0.0, "RPBE": 0.0}, {"member": "Al(CH3)3", "note": "Any metal from the precursor by itself grows at this compound face's rates, though it would soon cover the face, so such growth may be false. As the precursor lands, a ligand already lets go of much of its hold on the metal, so its binding includes that, and its first barriers aren't those of the whole molecule. Whether a search finds such a form is partly chance, and can make similar precursors' binding differ by over 2 eV. The precursor's carbon has no sink in the model's main runs, so any that stays shuts the face, and limits the growth by assumption. A lack of deposition by the precursor alone, or a window's upper end, is therefore no sign that it's stable. In the other limit, if its carbon can also become graphite with no barrier, which may be too easy, the precursor alone first goes on depositing at 50 °C in rev-vdW-DF2. Only bare C atoms and chains become graphite, so any other fragments can jam the face, and delay that by over 100 K. At 400 °C in rev-vdW-DF2; 150 °C in r²SCAN+rVV10 the cycles don't settle, but swing, and their mean is given. Such swings need the model's uniform layer, and may not be real. Near or below the simulated amounts of O*, DFT's layers rebuild the face or react, so their saturation is unsure, and a real face may go on reacting.", "rev-vdW-DF2": 0.0, "r²SCAN+rVV10": 0.0, "optB88-vdW": 0.0, "RPBE": 0.0}, {"member": "Al(CH3)3 and then H2", "note": "Any metal from the precursor by itself grows at this compound face's rates, though it would soon cover the face, so such growth may be false. As the precursor lands, a ligand already lets go of much of its hold on the metal, so its binding includes that, and its first barriers aren't those of the whole molecule. Whether a search finds such a form is partly chance, and can make similar precursors' binding differ by over 2 eV. The precursor's carbon has no sink in the model's main runs, so any that stays shuts the face, and limits the growth by assumption. A lack of deposition by the precursor alone, or a window's upper end, is therefore no sign that it's stable. In the other limit, if its carbon can also become graphite with no barrier, which may be too easy, the precursor alone first goes on depositing at 50 °C in rev-vdW-DF2. Only bare C atoms and chains become graphite, so any other fragments can jam the face, and delay that by over 100 K. At 200 °C in r²SCAN+rVV10 the cycles don't settle, but swing, and their mean is given. Such swings need the model's uniform layer, and may not be real. Near or below the simulated amounts of O*, DFT's layers rebuild the face or react, so their saturation is unsure, and a real face may go on reacting.", "rev-vdW-DF2": 0.0, "r²SCAN+rVV10": 0.0, "optB88-vdW": 0.0, "RPBE": 0.0}, {"member": "Al(CH3CH(CH2)CH3)3", "note": "Any metal from the precursor by itself grows at this compound face's rates, though it would soon cover the face, so such growth may be false. As the precursor lands, a ligand already lets go of much of its hold on the metal, so its binding includes that, and its first barriers aren't those of the whole molecule. Whether a search finds such a form is partly chance, and can make similar precursors' binding differ by over 2 eV. The precursor's carbon has no sink in the model's main runs, so any that stays shuts the face, and limits the growth by assumption. A lack of deposition by the precursor alone, or a window's upper end, is therefore no sign that it's stable. In the other limit, if its carbon can also become graphite with no barrier, which may be too easy, the precursor alone first goes on depositing at 50 °C in rev-vdW-DF2. Only bare C atoms and chains become graphite, so any other fragments can jam the face, and delay that by over 100 K. At 75 to 100 °C in r²SCAN+rVV10 the cycles don't settle, but swing, and their mean is given. Such swings need the model's uniform layer, and may not be real. In rev-vdW-DF2 at 150 to 325 and 375 °C a dose converts or removes nearly all of the main solid in the one layer within reach, so with a deeper reach it might go on. Near or below the simulated amounts of O*, DFT's layers rebuild the face or react, so their saturation is unsure, and a real face may go on reacting.", "rev-vdW-DF2": 0.0, "r²SCAN+rVV10": 0.0, "optB88-vdW": 0.0, "RPBE": 0.0}, {"member": "Al(N(CH3)2)3 and then H2", "note": "Any metal from the precursor by itself grows at this compound face's rates, though it would soon cover the face, so such growth may be false. As the precursor lands, a ligand already lets go of much of its hold on the metal, so its binding includes that, and its first barriers aren't those of the whole molecule. Whether a search finds such a form is partly chance, and can make similar precursors' binding differ by over 2 eV. The precursor's carbon has no sink in the model's main runs, so any that stays shuts the face, and limits the growth by assumption. A lack of deposition by the precursor alone, or a window's upper end, is therefore no sign that it's stable. In the other limit, if its carbon can also become graphite with no barrier, which may be too easy, the precursor alone first goes on depositing at 50 °C in rev-vdW-DF2. Only bare C atoms and chains become graphite, so any other fragments can jam the face, and delay that by over 100 K. Near or below the simulated amounts of O*, DFT's layers rebuild the face or react, so their saturation is unsure, and a real face may go on reacting.", "rev-vdW-DF2": 0.0, "r²SCAN+rVV10": 0.0, "optB88-vdW": 0.0, "RPBE": 0.0}, {"member": "AlCl3 and then H2", "note": "Any metal from the precursor by itself grows at this compound face's rates, though it would soon cover the face, so such growth may be false. As the precursor lands, a ligand already lets go of much of its hold on the metal, so its binding includes that, and its first barriers aren't those of the whole molecule. Whether a search finds such a form is partly chance, and can make similar precursors' binding differ by over 2 eV. The precursor's carbon has no sink in the model's main runs, so any that stays shuts the face, and limits the growth by assumption. A lack of deposition by the precursor alone, or a window's upper end, is therefore no sign that it's stable. In the other limit, if its carbon can also become graphite with no barrier, which may be too easy, the precursor alone first goes on depositing at 50 °C in rev-vdW-DF2. Only bare C atoms and chains become graphite, so any other fragments can jam the face, and delay that by over 100 K. Near or below the simulated amounts of O*, DFT's layers rebuild the face or react, so their saturation is unsure, and a real face may go on reacting.", "rev-vdW-DF2": 0.0, "r²SCAN+rVV10": 0.0, "optB88-vdW": 0.0, "RPBE": 0.0}, {"member": "AlH(CH3)2", "note": "Any metal from the precursor by itself grows at this compound face's rates, though it would soon cover the face, so such growth may be false. As the precursor lands, a ligand already lets go of much of its hold on the metal, so its binding includes that, and its first barriers aren't those of the whole molecule. Whether a search finds such a form is partly chance, and can make similar precursors' binding differ by over 2 eV. The precursor's carbon has no sink in the model's main runs, so any that stays shuts the face, and limits the growth by assumption. A lack of deposition by the precursor alone, or a window's upper end, is therefore no sign that it's stable. In the other limit, if its carbon can also become graphite with no barrier, which may be too easy, the precursor alone first goes on depositing at 50 °C in rev-vdW-DF2. Only bare C atoms and chains become graphite, so any other fragments can jam the face, and delay that by over 100 K. At 100 °C in r²SCAN+rVV10 the cycles don't settle, but swing, and their mean is given. Such swings need the model's uniform layer, and may not be real. In rev-vdW-DF2 at 50 and 225 to 250 °C a dose converts or removes nearly all of the main solid in the one layer within reach, so with a deeper reach it might go on. Near or below the simulated amounts of O*, DFT's layers rebuild the face or react, so their saturation is unsure, and a real face may go on reacting.", "rev-vdW-DF2": 0.0, "r²SCAN+rVV10": 0.0, "optB88-vdW": 0.0, "RPBE": 0.0}, {"member": "AlH3(N(CH3)3)", "note": "Any metal from the precursor by itself grows at this compound face's rates, though it would soon cover the face, so such growth may be false. As the precursor lands, a ligand already lets go of much of its hold on the metal, so its binding includes that, and its first barriers aren't those of the whole molecule. Whether a search finds such a form is partly chance, and can make similar precursors' binding differ by over 2 eV. The precursor's carbon has no sink in the model's main runs, so any that stays shuts the face, and limits the growth by assumption. A lack of deposition by the precursor alone, or a window's upper end, is therefore no sign that it's stable. In the other limit, if its carbon can also become graphite with no barrier, which may be too easy, the precursor alone first goes on depositing at 50 °C in rev-vdW-DF2. Only bare C atoms and chains become graphite, so any other fragments can jam the face, and delay that by over 100 K. In rev-vdW-DF2 at 175 and 375 to 400 °C a dose converts or removes nearly all of the main solid in the one layer within reach, so with a deeper reach it might go on. Near or below the simulated amounts of O*, DFT's layers rebuild the face or react, so their saturation is unsure, and a real face may go on reacting.", "rev-vdW-DF2": 0.0, "r²SCAN+rVV10": 0.0, "optB88-vdW": 0.0, "RPBE": 0.0}, {"member": "AlI3 and then H2", "note": "Any metal from the precursor by itself grows at this compound face's rates, though it would soon cover the face, so such growth may be false. As the precursor lands, a ligand already lets go of much of its hold on the metal, so its binding includes that, and its first barriers aren't those of the whole molecule. Whether a search finds such a form is partly chance, and can make similar precursors' binding differ by over 2 eV. The precursor's carbon has no sink in the model's main runs, so any that stays shuts the face, and limits the growth by assumption. A lack of deposition by the precursor alone, or a window's upper end, is therefore no sign that it's stable. In the other limit, if its carbon can also become graphite with no barrier, which may be too easy, the precursor alone first goes on depositing at 50 °C in rev-vdW-DF2. Only bare C atoms and chains become graphite, so any other fragments can jam the face, and delay that by over 100 K. Near or below the simulated amounts of O*, DFT's layers rebuild the face or react, so their saturation is unsure, and a real face may go on reacting.", "rev-vdW-DF2": 0.0, "r²SCAN+rVV10": 0.0, "optB88-vdW": 0.0, "RPBE": 0.0}], "agreement": {"margin": 25.0, "all methods but RPBE": {"on_each_member's_sign": {"agree": 0, "disagree": 0, "too_close_to_tell": 10}, "on_each_pair's_order": {"agree": 0, "disagree": 0, "too_close_to_tell": 45}}, "all methods": {"on_each_member's_sign": {"agree": 0, "disagree": 0, "too_close_to_tell": 10}, "on_each_pair's_order": {"agree": 0, "disagree": 0, "too_close_to_tell": 45}}, "r²SCAN+rVV10 against rev-vdW-DF2": {"on_each_member's_sign": {"agree": 0, "disagree": 0, "too_close_to_tell": 10}, "on_each_pair's_order": {"agree": 0, "disagree": 0, "too_close_to_tell": 45}, "mean_difference": 0.0, "mean_absolute_difference_as_percent_of_the_mean_size": null, "mean_absolute_difference_in_changes_between_members_as_percent_of_their_mean_size": null}, "optB88-vdW against rev-vdW-DF2": {"on_each_member's_sign": {"agree": 0, "disagree": 0, "too_close_to_tell": 10}, "on_each_pair's_order": {"agree": 0, "disagree": 0, "too_close_to_tell": 45}, "mean_difference": 0.0, "mean_absolute_difference_as_percent_of_the_mean_size": null, "mean_absolute_difference_in_changes_between_members_as_percent_of_their_mean_size": null}, "RPBE against rev-vdW-DF2": {"on_each_member's_sign": {"agree": 0, "disagree": 0, "too_close_to_tell": 10}, "on_each_pair's_order": {"agree": 0, "disagree": 0, "too_close_to_tell": 45}, "mean_difference": 0.0, "mean_absolute_difference_as_percent_of_the_mean_size": null, "mean_absolute_difference_in_changes_between_members_as_percent_of_their_mean_size": null}}}]}